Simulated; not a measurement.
{"film": "amorphous In–Ga–Zn oxide (In:Ga:Zn = 2:1:3)", "defect": "a doubly ionised oxygen vacancy", "series": "Oxygen vacancies in whole cells of amorphous In–Ga–Zn oxides, from film to film", "method": "Plane-wave PAW DFT in our DFT code, at the one k-point (¼, ¼, ¼) and at the film's own fixed lattice. r²SCAN found the structures, with the middle of a smooth cutoff at 330 eV in the searches and then at 540 eV. HSE06, DD-PBE0 and HISS are single points at those structures, at 510 eV. DD-PBE0 has 1/ε∞ = 0.26 of exact exchange, by the film's calculated ε∞, and HISS is a double range-separated hybrid. An even number of electrons was relaxed without spin, and then tested for a lower magnetic state in r²SCAN, but not in the hybrids. \"HSE06, relaxed\" has each structure converged again in HSE06. The search alone was at the k-point (½, ½, ½). A site is named by the metals about its O in the perfect film. A vacancy's site is the O's place that is left over when all O are matched to those by the least movement. The vacancy was relaxed at every O, and again with each near O halfway into it. Further starts came from a learned potential, which relaxed nine hard shakes at every O, and annealed the 16 lowest sites for 16 ps at up to 900 K. The neutral vacancy was relaxed at every O and about the lowest ionised forms, with metals drawn together, but had no anneal of its own, which may raise the level. A neutral form counts only if it keeps its electrons, though one that gives them to the conduction band may lie lower. A minimum or a hop wasn't kept if its atoms that move over 0.5 Å (16 or more, for a neutral form) form a chain across the cell, and so join their own images. A glass can relax for good when it's disturbed. So at low or limiting minima the defect was undone and the film relaxed, and any gain of over 0.05 eV was added back there, and at each minimum that is nearer to that film than to the first. That test can miss a gain, so a low site may still owe some of its depth to one. It can also find a gain that a form hadn't taken, which puts that form too high. A vacancy's O was put back in its own place and in other holes, 24 of them for the lowest sites. Hops between those minima were then tried in rounds, the likeliest to carry the flow first, by nudged elastic bands, and each saddle was converged and relaxed down both sides. It gets the lesser of their gains, and lies no lower than either. A converged elastic band also joins its own ends, at its top, and a low one that failed to was run longer, with twice the images. A band can step over a narrow saddle or a gain, or pass through a minimum or a hop that spans the cell, and so may join its ends too low. A minimum's chain across the cell was counted from the first film. But once the search had ended, up to two refused minima of charge +2 were tested further, if they lay over 0.05 eV under the lowest and had no chain as counted from a film that had relaxed for good. Each was kept if it stayed that low after more tests for a gain, and also after allowing for its change against plain vacancies in a cell four times as large. A gain that those tests found was also added back at any kept minimum that is nearer to its film than to every earlier one. The long-range barrier is the top of the lowest way that was found from a site to its own periodic image, over the cell's lowest site, without the zero-point energy. The diffusivity D is that of one defect in equilibrium on the whole periodic network, as the mean of three axes. The search aims at the lowest way in any direction, so D is often that of one channel, which repeats from cell to cell. Rates are from harmonic transition-state theory with quantum modes and no thermal expansion, times Skodje and Truhlar's tunnelling factor for a parabolic barrier. A prefactor is one saddle's rate divided by exp(−barrier/kT), so it includes the zero-point energy, which the barrier leaves out. Every method's rate has r²SCAN's prefactor, in which any other mode within 15 cm⁻¹ of zero counts as 15. The modes are the whole cell's, at the search's settings. A site's share of the time includes its vibrations' free energy, and a rate from the lowest site counts only for that site's share. Only the sites and saddles that matter most were converged at 540 eV, and have their own hybrids and modes. The rest keep the search's energies, moved as those moved on average, though a hybrid can reorder them by a few tenths of an eV. A linear fit of ours, of the hybrids' energies to interatomic distances, then picked any further minima of charge +2 that a hybrid might put under the lowest, and up to three of those were converged too. One was passed over if it lay in another relaxed film, or if its own or a neighbour's undoing showed a gain in r²SCAN, or by that fit one of over half its depth in a hybrid. No value is the fit's. It also picked saddles to converge, where their assumed heights made a hybrid's way across seem too low or too high. A step's free energy is never taken as lower than that of either end. Where unconverged minima more than halved D in that way, the weightiest were converged too. A missed hop would make D too low, and a missed deeper site too high. A real film also has rarer and deeper sites than one cell, and other defects that trap, so fewer defects should move more slowly there. A formation energy has the Fermi level at the same method's conduction edge, with the atoms at rest, counts O from ½O₂ and H from ½H₂, and has Kumagai and Oba's correction for a charge's images, as the mean over the cell's converged structures at that charge. The level is the Fermi level at which the lowest forms that were found at the two charges tie, wherever they lie in the cell. It's counted from that edge, so one in the gap is negative. D is the vacancy's, as the net flow of O that it carries, and not a tracer's. D at the edge is for the Fermi level at the conduction edge, if the ionised vacancy freely becomes the cell's lowest neutral one, which is assumed not to move. That one's hops would raise it, and a lower neutral form would lower it. It leaves out the charge +1, and the change in vibrations between those two. In, Ga and Zn count as bonded to O within 2.65, 2.35 and 2.5 Å, and to H within 2.45, 2.2 and 2.25. A bond to O is broken or made if it passes that by 0.15 Å on both sides.", "film's_making": "The film is modelled by 7 cubic, periodic and stoichiometric cells of 162 atoms, with no surface and no hydrogen of their own. A learned potential cooled each from a melt, at 10 K/ps from 1,900 to 700 K, at no pressure. 3 more of this film's cells were dropped for beginning to crystallise. r²SCAN relaxed the cells to zero pressure, though a cube keeps a shear stress of about 1 GPa, and aged them: it put a vacancy (neutral, and +2) or a proton at each O, or a hydride beside each metal atom, relaxed, undid that and relaxed again, and kept any form that was over 0.04 eV lower with no O–O or metal–metal bond. A wider search can still find lower ones. A sputtered or ALD film isn't made so, and its structure may differ.", "known_errors": "An ionised vacancy's change fills much of so small a cell, so one cell's figures are rough. In six cells of different compositions, r²SCAN's search went on with more starts at every O, about 65% more hops and a longer anneal at 1,000 K. That found a lower way across in three, by 0.10 to 0.32 eV, and moved the barrier by 0.13 eV (root mean square; 9%) and D at 300 °C by 0.9 of a decade. In 12 cells the lowest site and the two weightiest saddles were converged again in a cell eight times as large, in r²SCAN at the lower cutoff and with no new search. The heights of 19 saddles moved by 0.27 eV (root mean square; 19% of the mean barrier), and by up to 0.8, while 5 didn't converge. None of those cells was of lowered density. A minimum that is nearer to several relaxed films than to the first takes the greatest of their gains, which may be too much. At the search's own sites every method takes r²SCAN's gain, which the lowest has in about a third of the cells. Some of a site's depth in a hybrid may be a gain of the film's that r²SCAN lacks. The remaining tests were of single hops in such films. At the full cutoff and with opposite finite differences, 12 hops' r²SCAN prefactors moved by 0.08 of a decade (root mean square; 20%), but the harmonic approximation itself wasn't tested. At the same structures, 31 r²SCAN barriers differed in VASP by 0.05 eV (root mean square; 6%). Against the RPA at the same structures, 36 barriers of defects with H were on average 12% lower in r²SCAN, and 7 to 8% in HSE06 and DD-PBE0, while HISS's scattered by 12%. For 24 of bare vacancies, the root mean square difference was 5% in HSE06 and DD-PBE0, 10% in r²SCAN and 14% in HISS.", "lab_check": "We found no measured barrier or rate that is known to be this defect's, so these values are unchecked. Models of films' anneals and transistors' drift that were built on like calculations have missed their tests against measurements.", "cell": {"name": "cell 6", "atoms": "In24 Ga12 Zn36 O90", "side_Å": 12.56, "film's_density_g/cm³": 6.06, "defects_per_cm³": "5e+20"}, "search": "681 relaxations and 630 tried hops gave 477 minima and 304 saddles that were kept. Of those, 7 sites and 13 tops were converged at 540 eV and kept, which in r²SCAN at 300 °C have 92% of the defect's time and 83% of the resistance. The main ones are given.", "lowest_sites": [{"site": "O 125 (In3Ga)", "film's_change": {"furthest_move": "Zn by 1.09 Å", "move_over_0.5_Å": "1 Zn, 1 Ga and 2 O", "bonds_broken": "1 Ga–O and 5 Zn–O", "bonds_made": "2 Ga–O and 3 Zn–O"}, "over_the_lowest_eV": {"r²SCAN": 0.0, "HSE06": 0.0, "DD-PBE0": 0.0, "HISS": 0.03, "HSE06, relaxed": 0.0}, "share_of_the_defect's_time_in_r²SCAN": {"100 °C": "63%", "400 °C": "35%"}}, {"site": "O 125 (In3Ga)", "film's_change": {"furthest_move": "Ga by 0.74 Å", "move_over_0.5_Å": "1 Ga and 1 O", "bonds_broken": "1 Ga–O and 2 Zn–O", "bonds_made": "1 Ga–O and 2 Zn–O"}, "over_the_lowest_eV": {"r²SCAN": 0.03, "HSE06": 0.01, "DD-PBE0": 0.01, "HISS": 0.0, "HSE06, relaxed": 0.01}, "share_of_the_defect's_time_in_r²SCAN": {"100 °C": "11%", "400 °C": "10%"}}, {"site": "O 125 (In3Ga)", "film's_change": {"furthest_move": "O by 0.88 Å", "move_over_0.5_Å": "3 O and 1 Ga", "bonds_broken": "1 In–O, 1 Ga–O and 1 Zn–O", "bonds_made": "1 In–O and 1 Ga–O"}, "over_the_lowest_eV": {"r²SCAN": 0.06, "HSE06": 0.08, "DD-PBE0": 0.08, "HISS": 0.1, "HSE06, relaxed": 0.08}, "share_of_the_defect's_time_in_r²SCAN": {"100 °C": "18%", "400 °C": "26%"}}], "lowest_way_across_in_r²SCAN": {"steps": 13, "sites": "O 90 (In2Zn2), O 125 (In3Ga), O 95 (In2Ga), O 86 (In2GaZn), O 126 (In3Zn), O 90 (In2Zn2)"}, "long-range_barrier_eV": {"r²SCAN": 1.18, "HSE06": 1.31, "DD-PBE0": 1.34, "HISS": 1.59, "HSE06, relaxed": 1.3}, "its_range_across_methods": {"eV": 0.41, "percent_of_their_mean": 31}, "that_barrier_plus_the_lowest_site's_formation_energy_eV": {"r²SCAN": 2.78, "HSE06": 2.96, "DD-PBE0": 3.69, "HISS": 4.11, "HSE06, relaxed": 3.0}, "plainly_relaxed_vacancies_over_the_lowest_site_in_r²SCAN_eV": {"least": 0.03, "median": 1.49}, "level_(+2/0)_between_the_lowest_forms,_from_the_conduction_edge_eV": {"r²SCAN": 0.58, "HSE06": 0.44, "DD-PBE0": 0.1, "HISS": 0.15, "HSE06, relaxed": 0.41}, "diffusivity": {"100 °C": {"log10_of_D_in_cm²/s": {"r²SCAN": -16.5, "HSE06": -18.9, "DD-PBE0": -19.1, "HISS": -22.3, "HSE06, relaxed": -18.9}, "range_in_decades": 5.8, "log10_of_D_at_the_edge": "the same"}, "200 °C": {"log10_of_D_in_cm²/s": {"r²SCAN": -13.4, "HSE06": -15.1, "DD-PBE0": -15.3, "HISS": -17.9, "HSE06, relaxed": -15.2}, "range_in_decades": 4.5, "log10_of_D_at_the_edge": "the same"}, "300 °C": {"log10_of_D_in_cm²/s": {"r²SCAN": -11.3, "HSE06": -12.8, "HISS": -15.0, "HSE06, relaxed": -12.8}, "range_in_decades": 3.7, "log10_of_D_at_the_edge": "the same"}, "400 °C": {"log10_of_D_in_cm²/s": {"r²SCAN": -9.9, "HSE06": -11.1, "DD-PBE0": -11.3, "HISS": -13.0, "HSE06, relaxed": -11.1}, "range_in_decades": 3.1, "log10_of_D_at_the_edge": "the same"}}, "Arrhenius_fit_of_D": {"activation_energy_eV": {"r²SCAN": 1.1, "HSE06": 1.29, "DD-PBE0": 1.3, "HISS": 1.55, "HSE06, relaxed": 1.29}, "log10_of_D0_in_cm²/s": {"r²SCAN": -1.7, "HSE06": -1.5, "DD-PBE0": -1.5, "HISS": -1.4, "HSE06, relaxed": -1.4}}, "notes": ["The defect was undone at 37 minima of charge +2, and gains of up to 0.33 eV were added back at 63 of all 477.", "At 1 of the converged sites and tops the run in relaxed HSE06 failed or moved away, so the HSE06 single point stands in, plus the others' mean change on relaxing."], "run_times": ["rough r²SCAN relaxations of a search, in our DFT code, 131 runs (162 atoms): 54 to 1,629 s each on 4 vCPUs (AMD EPYC, Intel Xeon).", "rough r²SCAN searches for saddles, from guesses or nudged elastic bands, with their descents, in our DFT code, 420 runs (161 atoms): 91 to 5,480 s each on 4 vCPUs (AMD EPYC, Intel Xeon).", "rough r²SCAN nudged elastic bands with twice the images, and their saddles and descents, in our DFT code, 2 runs (161 atoms): 749 to 889 s each on 8 vCPUs (AMD EPYC, Intel Xeon).", "r²SCAN relaxation and single point, in our DFT code, 9 runs (161 atoms): 134 to 467 s each on 8 vCPUs (AMD EPYC, Intel Xeon).", "single points in HSE06, DD-PBE0, HISS, with the search for lower states, in our DFT code, 20 runs (161 atoms): 37 to 63 s each on one H100.", "HSE06 relaxation and single point, in our DFT code, 9 runs (161 atoms): 21 to 32 s each on one H100.", "the whole cell's rough r²SCAN force constants, by finite differences, in our DFT code, 18 runs (161 atoms): 121 to 156 s each on one H100.", "r²SCAN saddle search and single point, in our DFT code, 11 runs (161 atoms): 145 to 832 s each on 8 vCPUs (AMD EPYC, Intel Xeon).", "HSE06 saddle search and single point, in our DFT code, 11 runs (161 atoms): 25 to 67 s each on one H100.", "the molecule O₂ in each method, in our DFT code (2 atoms): 46 s on one H200."]}